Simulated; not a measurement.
{"subject": "Segregation of Si to the Σ3 (111)[1-10] symmetric tilt boundary of W (bcc)", "series": ["Guests at the Σ3 (111)[1-10] symmetric tilt boundary of W (bcc), in which the guest changes", "Si at the grain boundaries of W (bcc), in which the boundary changes", "Si at the Σ3 (111)[1-10] symmetric tilt boundary of bcc metals, in which the host changes"], "method": "Plane-wave PAW r²SCAN, at a cutoff of 330 eV, with no spin–orbit coupling, zero-point energy or entropy. The periodic cell has 120 sites and one guest for every 0.70 nm² of the boundary, 9.0 Å from its images. Its size is fixed, and its second boundary, whose atoms are held, is 14.1 Å away. The learned potential PET-MAD proposed forms at the boundary from 39 starts. r²SCAN relaxed 6 of those forms, mostly the likeliest to be lowest. The perfect crystal, in a cell of 128 sites, was searched likewise. The starts had the guest both on sites and in holes, and an atom that it replaces goes to the perfect crystal. A guest beside a vacancy wasn't tried, and a large one may lie lower there. Relaxations ran to 0.015 eV/Å, looser than the program's default, on 6 k-points with a Gaussian smearing of 0.25 eV. Each energy is a single point on 30 k-points, at a smearing of 0.15 eV, with a search for lower electronic states, extrapolated to no smearing. In those the program solves a few k-points and interpolates to the rest, which isn't its default, and the search's trials take a coarser mesh. The other cells' meshes are about as dense. The other methods are such single points on r²SCAN's lowest structures, scaled to their own volume of W: PBEsol (330 eV, lengths × 0.9952) and RPBE (330 eV, lengths × 1.0091). Neighbours are an element's atoms up to 1.25 times as far as its nearest. A segregation energy is a form's energy less that of the guest's lowest form in the perfect crystal, so a negative one means that the boundary binds it. Whether the guest would dissolve or precipitate isn't tested.", "known_errors": "In our tests on 14 cases in metals, twice the area moved the lowest segregation energy by 0.04 eV on average (6% of the mean size, and at most 0.20 eV), and the change in the work of separation by 0.05 eV on average (5% of the mean size, and at most 0.39 eV). Harder searches on other potentials found a form over 0.05 eV lower, in the bulk or at the boundary, in none of 40 random cases, and on the faces in 1 of 40.", "lab_check": "This sort missed its lab check, of segregation energies in metals. Differences between guests' enthalpies in one metal were off by 0.43 eV, or 139% of their measured size. The median of three of our higher-energy boundaries stood for a polycrystal. Ours is the lowest site's energy at 0 K, while a measurement is made hot, and averages over many sites.", "clean_boundary": {"method": "r²SCAN", "crystal": "bcc", "sigma": 3, "disorientation_deg": 60.0, "energy_J_m2": 2.584, "excess_volume_A": 0.36, "work_of_separation_J_m2": 5.09, "roomiest_hole_radius_A": 2.16, "roomiest_hole_radius_in_the_bulk_A": 1.77, "repeat_in_coincidence_cells": 1, "found_by": "A search of 3,312 trials on interatomic potentials, ranked by the learned PET-MAD, varied the grains' slide, the boundary's number of atoms and its repeat, at the crystal's composition. r²SCAN relaxed the lowest candidates, and this is the lowest of those that ended soundly, or the simplest that ties with it. Another form lies within 3% of its energy."}, "in_the_perfect_crystal": [{"form": "in place of W", "r²SCAN": {"site_without_the_guest": {"neighbours": "14 W at a mean 2.92 Å", "Voronoi_volume_A3": 15.9}, "guest_to_neighbours_A": {"W": [2.75, 2.75, 2.75, 2.75, 2.75, 2.75, 2.75, 2.75, 3.14, 3.14, 3.14, 3.14, 3.14, 3.14]}, "guest_Voronoi_volume_A3": 15.9, "largest_move_of_the_host_A": 0.03, "guest_Bader_charge_e": -0.4}}], "at_the_boundary": [{"form": "interstitial, on the plane", "such_places_per_nm2": 5.75, "r²SCAN": {"nearest_site_of_the_clean_cell_A": 2.0, "guest_to_neighbours_A": {"W": [2.29, 2.3, 2.63, 2.63, 2.64, 2.86, 2.86, 2.87, 2.87]}, "guest_Voronoi_volume_A3": 13.7, "largest_move_of_the_host_A": 0.3, "guest_Bader_charge_e": -0.08, "segregation_energy_eV": -1.65}}, {"form": "in place of W, 1.2 Å from the plane (the tightest site)", "such_places_per_nm2": 11.5, "r²SCAN": {"site_without_the_guest": {"neighbours": "11 W at a mean 2.82 Å", "Voronoi_volume_A3": 16.0}, "guest_to_neighbours_A": {"W": [2.43, 2.49, 2.66, 2.66, 2.66, 2.93, 2.93, 2.94, 2.95, 2.96, 2.96]}, "guest_Voronoi_volume_A3": 15.3, "largest_move_of_the_host_A": 0.2, "guest_Bader_charge_e": -0.56, "segregation_energy_eV": -1.36}}, {"form": "near a site of W, whose atom it has pushed into a hole, 2.7 Å from the plane", "such_places_per_nm2": 11.5, "r²SCAN": {"site_without_the_guest": {"neighbours": "13 W at a mean 2.96 Å", "Voronoi_volume_A3": 17.4}, "guest_off_that_site_A": 0.66, "guest_to_neighbours_A": {"W": [2.28, 2.32, 2.62, 2.62, 2.62, 2.85]}, "guest_Voronoi_volume_A3": 13.8, "largest_move_of_the_host_but_for_the_pushed_atom_A": 0.23, "guest_Bader_charge_e": -0.16, "segregation_energy_eV": -0.82}}, {"form": "in place of W, 2.0 Å from the plane", "such_places_per_nm2": 11.5, "r²SCAN": {"site_without_the_guest": {"neighbours": "13 W at a mean 2.96 Å", "Voronoi_volume_A3": 17.4}, "guest_to_neighbours_A": {"W": [2.68, 2.7, 2.71, 2.71, 2.71, 2.72, 2.72, 3.1, 3.1, 3.1, 3.35]}, "guest_Voronoi_volume_A3": 17.2, "largest_move_of_the_host_A": 0.04, "guest_Bader_charge_e": -0.48, "segregation_energy_eV": -0.54}}, {"form": "in place of W, on the plane (the roomiest site)", "such_places_per_nm2": 5.75, "r²SCAN": {"site_without_the_guest": {"neighbours": "14 W at a mean 3.05 Å", "Voronoi_volume_A3": 19.1}, "guest_to_neighbours_A": {"W": [2.86, 2.86, 2.88, 2.88, 2.88, 2.88, 2.88, 2.88, 3.26, 3.26, 3.26, 3.26, 3.27, 3.27]}, "guest_Voronoi_volume_A3": 19.0, "largest_move_of_the_host_A": 0.04, "guest_Bader_charge_e": -0.34, "segregation_energy_eV": -0.33}}, {"form": "in place of W, 2.9 Å from the plane", "such_places_per_nm2": 11.5, "r²SCAN": {"site_without_the_guest": {"neighbours": "14 W at a mean 2.92 Å", "Voronoi_volume_A3": 16.1}, "guest_to_neighbours_A": {"W": [2.74, 2.74, 2.74, 2.79, 2.8, 2.8, 2.8, 2.8, 2.97, 2.97, 2.97, 3.19, 3.19, 3.19]}, "guest_Voronoi_volume_A3": 15.9, "largest_move_of_the_host_A": 0.09, "guest_Bader_charge_e": -0.35, "segregation_energy_eV": -0.01}}], "lowest_form": {"segregation_energy_eV": {"r²SCAN": -1.65, "PBEsol": -1.4, "RPBE": -1.44}, "agreement": "The methods agree on the sign. In r²SCAN, PBEsol and RPBE the boundary binds the guest. They span 0.25 eV, or 15% of the largest."}, "cohesion": {"method": "The cell is parted at the weakest cut that was found for the clean boundary (others may be as weak) by 13 Å of vacuum, with a dipole correction, and relaxed. The change in the work of separation is the guest's energy on the faces less that in its lowest form at the boundary (Rice and Wang's measure), so a positive one strengthens it and a negative one embrittles it. This is ideal brittle parting, with no plasticity, and it matters only as far as the guest gathers there. r²SCAN relaxed 3 of the potential's forms on the faces.", "lab_check": "This sort passed its lab check, of the sign of a guest's effect on cohesion in metals. Most of those measurements are loose, and the size of the change is unchecked.", "with_the_guest_in_its_lowest_form_on_or_just_under_either_face": {"form": "in place of W, in the outermost plane of a face", "r²SCAN": {"site_without_the_guest": {"neighbours": "7 W at a mean 2.78 Å"}, "guest_to_neighbours_A": {"W": [2.52, 2.68, 2.68, 2.68, 2.91, 2.92, 2.92]}, "largest_move_of_the_host_A": 0.09, "guest_Bader_charge_e": -0.48, "change_in_work_function_eV": 0.1, "segregation_energy_eV": -2.16}, "change_in_work_of_separation_eV_per_guest": {"r²SCAN": -0.51, "PBEsol": -0.56, "RPBE": -0.54}, "at_this_coverage": {"r²SCAN": {"J_m2": -0.12, "percent_of_the_clean_work": -2.3}}, "agreement": "The methods agree on the sign. In r²SCAN, PBEsol and RPBE it lowers the work of separation of the boundary. They span 0.05 eV, or 9% of the largest."}, "with_the_guest_left_where_that_cut_finds_it": {"form": "added, 0.8 Å beyond the outermost plane of a face", "r²SCAN": {"guest_to_neighbours_A": {"W": [2.51, 2.7, 2.7, 2.7, 2.96, 2.96, 2.96]}, "largest_move_of_the_host_A": 0.25, "guest_Bader_charge_e": -0.47, "change_in_work_function_eV": 0.15, "segregation_energy_eV": -2.15}, "change_in_work_of_separation_eV_per_guest": {"r²SCAN": -0.5, "PBEsol": -0.49, "RPBE": -0.51}, "at_this_coverage": {"r²SCAN": {"J_m2": -0.12, "percent_of_the_clean_work": -2.3}}, "agreement": "The methods agree on the sign. In r²SCAN, PBEsol and RPBE it lowers the work of this parting, which isn't the easiest. They span 0.02 eV, or 4% of the largest."}}, "structure": {"about": "The lowest form at the boundary, relaxed in r²SCAN, in Å, from the guest outwards. The boundary is normal to z.", "cell": [[8.963, 0.0, 0.0], [4.482, 7.762, 0.0], [0.0, 0.0, 28.16]], "atoms": "Si 0.00 0.00 0.00; W 0.00 -0.01 -2.29; W 0.00 -0.01 2.29; W -2.28 1.31 0.00; W 2.28 1.31 0.00; W 0.00 -2.64 0.00; W 0.00 2.57 1.26; W 0.00 2.57 -1.26; W 2.23 -1.29 1.26; W -2.23 -1.29 -1.26; W -2.23 -1.29 1.26; W 2.23 -1.29 -1.26; W -2.27 1.30 -2.97; W 2.27 1.30 2.97; W -2.27 1.30 2.97; W 2.27 1.30 -2.97; W 0.00 -2.62 -2.97; W 0.00 -2.62 2.97; W 0.00 2.59 3.91; W 0.00 2.59 -3.91; W -2.25 -1.30 -3.91; W -2.25 -1.30 3.91; W 2.25 -1.30 3.91; W 2.25 -1.30 -3.91; W 0.00 0.00 -4.87; W 0.00 0.00 4.87; W 2.24 3.87 2.01; W -2.24 3.87 -2.01; W -2.24 3.87 2.01; W 2.24 3.87 -2.01; W -4.48 0.00 -2.01; W -4.48 0.00 2.01; W -4.48 -2.59 0.00; W 4.48 2.58 1.25; W 4.48 2.58 -1.25; W -4.48 -2.59 -2.91; W -4.48 -2.59 2.91; W -2.25 1.29 5.70; W -2.25 1.29 -5.70; W 2.25 1.29 5.70; W 2.25 1.29 -5.70; W 0.00 -2.60 -5.70; W 0.00 -2.60 5.70; W 4.48 2.58 3.89; W 4.48 2.58 -3.89; W -2.24 3.88 4.78; W -2.23 3.88 -4.78; W 2.24 3.88 4.78; W 2.24 3.88 -4.78; W -4.48 -0.01 -4.78; W -4.48 -0.01 4.78; W 0.00 2.59 6.62; W 0.00 2.59 -6.62; W -2.24 -1.30 -6.62; W -2.24 -1.30 6.62; W 2.25 -1.30 -6.62; W 2.25 -1.30 6.62; W 0.00 -0.01 -7.54; W 0.00 -0.01 7.54; W -4.48 -2.59 -5.69; W -4.48 -2.59 5.69; W 4.48 2.58 6.62; W 4.48 2.58 -6.62; W -2.24 3.88 -7.52; W -2.24 3.88 7.52; W 2.24 3.88 7.52; W 2.24 3.88 -7.52; W -4.48 -0.01 -7.52; W -4.48 -0.01 7.52; W -2.24 1.29 8.45; W -2.24 1.29 -8.45; W 2.24 1.29 -8.45; W 2.24 1.29 8.45; W 0.00 -2.60 -8.45; W 0.00 -2.60 8.45; W 0.00 2.58 -9.36; W 0.00 2.58 9.36; W -2.24 -1.30 -9.36; W -2.24 -1.30 9.36; W 2.25 -1.30 -9.36; W 2.25 -1.30 9.36; W -4.48 -2.59 -8.45; W -4.48 -2.59 8.45; W 0.00 -0.01 -10.24; W 0.00 -0.01 10.24; W 4.48 2.58 9.35; W 4.48 2.58 -9.35; W -2.24 3.87 10.23; W -2.24 3.87 -10.23; W 2.24 3.87 -10.23; W 2.24 3.87 10.23; W -4.48 -0.01 -10.23; W -4.48 -0.01 10.23; W -2.24 1.29 -11.19; W -2.24 1.29 11.19; W 2.24 1.29 -11.19; W 2.24 1.29 11.19; W 0.00 -2.60 -11.19; W 0.00 -2.60 11.19; W -4.48 -2.59 -11.20; W -4.48 -2.59 11.20; W 0.00 2.58 -12.08; W 0.00 2.58 12.08; W -2.24 -1.30 -12.08; W -2.24 -1.30 12.08; W 2.24 -1.30 -12.08; W 2.24 -1.30 12.08; W 0.00 -0.01 -12.84; W 0.00 -0.01 12.84; W 4.48 2.58 -12.08; W 4.48 2.58 12.08; W -2.24 3.87 -12.84; W -2.24 3.87 12.84; W 2.24 3.87 -12.84; W 2.24 3.87 12.84; W -4.48 -0.01 -12.84; W -4.48 -0.01 12.84; W -2.24 1.29 -14.08; W 2.24 1.29 -14.08; W 0.00 -2.59 -14.08; W -4.48 -2.59 -14.08"}, "run_times": ["relaxations with the learned potential PET-MAD, which propose the guest's sites, 3 runs (120 to 128 atoms): 102 to 178 s each on 16 vCPUs (AMD EPYC).", "r²SCAN relaxation, 18 runs (119 to 129 atoms): 111 to 991 s each on 8 vCPUs (AMD EPYC, AMD EPYC 9755, Intel Xeon).", "r²SCAN single point, with a search for lower electronic states, in the DFT code, 2 runs (120 to 128 atoms): 31 to 37 s each on one H200.", "r²SCAN single point, with a search for lower electronic states, in the DFT code, 7 runs (120 to 128 atoms): 648 to 1,068 s each on 16 vCPUs (AMD EPYC, Intel Xeon).", "PBEsol stresses of the perfect crystal, for its lattice, in the DFT code (1 atoms): 4 s on 16 vCPUs (AMD EPYC).", "PBEsol single point, with a search for lower electronic states, in the DFT code, 2 runs (120 to 128 atoms): 212 to 364 s each on 16 vCPUs (AMD EPYC, Intel Xeon).", "PBEsol single point, with a search for lower electronic states, in the DFT code (128 atoms): 14 s on one H200.", "RPBE stresses of the perfect crystal, for its lattice, in the DFT code (1 atoms): 5 s on 16 vCPUs (AMD EPYC).", "RPBE single point, with a search for lower electronic states, in the DFT code, 2 runs (120 to 128 atoms): 123 to 568 s each on 16 vCPUs (AMD EPYC, Intel Xeon).", "RPBE single point, with a search for lower electronic states, in the DFT code, 2 runs (120 to 128 atoms): 12 to 26 s each on one H200.", "PBEsol single point, with a search for lower electronic states, in the DFT code, 4 runs (120 to 121 atoms): 22 to 29 s each on one H100.", "RPBE single point, with a search for lower electronic states, in the DFT code, 3 runs (120 to 121 atoms): 25 to 32 s each on one H100.", "r²SCAN single point, with a search for lower electronic states, in the DFT code, 3 runs (120 to 121 atoms): 49 to 54 s each on one H100."]}